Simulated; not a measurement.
{"material": "R-3m YOF(0001) on P4/nmm BiOBr(001)", "family": "junctions of semiconductors and insulators", "design": {"substrate": "BiOBr", "film": "YOF", "fit": 1}, "method": "One abrupt interface between two stoichiometric slabs in vacuum, at 0 K, with the film strained to the substrate. Indices are on the axes of each space group's standard setting. Each crystal was relaxed beforehand in r²SCAN+rVV10 in VASP. The learned potential PET-MAD ranked its faces and endings, and with D3 chose the arrangement, and but for magnetic metals and some other magnets set the film's thinning and inner displacements and each slab's far face, which DFT holds as they are. r²SCAN+rVV10 in our DFT code (PAW, 480 eV, dipole correction) relaxed up to 6 Å on each side of the interface, and the same atoms of each slab alone, for up to three pairs of endings. The values are those of the pair with the highest work of separation less the cost of its two cuts, which is the potential's less what the bare slabs gain in DFT. Band edges are those of the unstrained bulk crystals in HSE06, plus any spin–orbit shift, lined up by the atoms' potentials in each slab's middle, and followed to the interface along any field there. The spin–orbit shifts of BiOBr are HSE06's own, on that build. They're how far the whole zone's edges move, against the mean potential, when the coupling is turned on. The spin–orbit shifts of YOF are from r²SCAN in VASP.", "check_against_measurements": {"summary": "The valence offsets were compared with published measurements on 103 pairs, whatever face was measured, and the conduction offsets on 40, many of them derived from measured gaps. They were 0.91 and 0.93 eV off (root mean square). Half of the valence offsets were within 0.38 eV, but 19 missed by over 1 eV, and the worst by 3.9 eV. Sorted afterwards, those with a face that is said to be made neutral by a partly filled plane, or with a warning of a field, did no better than predicting no change, and those with a gap of over 6 eV were about 1.2 eV off. The work and the dipole are unchecked. About a fifth of the library was added after this comparison: most of its magnets, ordered alloys and semimetals, every crystal of over 24 atoms, and those with Pr, Nd or a noble gas.", "properties": {"valence offset": {"bar": "missed, with a mean error in a change of 0.92 eV, against a bar of 0.35 and 1.76 for predicting no change", "least_change_taken_as_resolved": "0.95 eV"}, "conduction offset": {"bar": "missed, with a mean error in a change of 0.70 eV, against a bar of 0.35 and 1.42 for predicting no change", "least_change_taken_as_resolved": "0.95 eV"}}}, "known_limit": "Our DFT code often warns that a k-mesh, which is shifted off Γ, lacks the crystal's symmetry. For 107 bulk crystals with that warning, the HSE06 gaps were within 0.1 eV of VASP's. Its effect on the slabs is untested.", "warnings": ["Nothing tests how far the two crystals would react in time, or whether this interface could be grown. Other faces, endings or oxygen contents can give very different values."], "caution": "Some of these results are doubtful; see the notes after them.", "substrate": {"formula": "BiOBr", "space_group": "P4/nmm", "lattice_lengths_A": [3.926, 3.926, 8.146], "face": "(001)", "cells_in_the_ending": 1, "outer_planes_before_relaxing": "Br, Bi at 1.5 Å, O₂ at 2.8 Å", "on_the_relaxed_bare_face": "each element's outermost atom lies at a depth of 0.0 Å for Br, 1.6 Å for Bi and 2.8 Å for O", "hse06_gap_eV": 2.68, "r2scan_rvv10_gap_without_spin_orbit_coupling_eV": 2.52, "spin_orbit_coupling_included": true, "bare_ionisation_energy_eV": 7.82, "bare_electron_affinity_eV": 5.15}, "film": {"formula": "YOF", "space_group": "R-3m", "lattice_lengths_A": [3.786, 3.786, 18.832], "face": "(0001)", "cells_in_the_ending": 1, "outer_planes_before_relaxing": "F, Y at 1.0 Å, O at 1.6 Å", "on_the_relaxed_bare_face": "each element's outermost atom lies at a depth of 0.0 Å for F, 1.0 Å for Y and 1.6 Å for O", "note": "The lattice lengths are the unstrained crystal's, and the bare levels the strained film's.", "hse06_gap_eV": 6.66, "r2scan_rvv10_gap_without_spin_orbit_coupling_eV": 5.47, "spin_orbit_coupling_included": true, "bare_ionisation_energy_eV": 7.46, "bare_electron_affinity_eV": 0.8}, "fit": "6 cells of YOF(0001) on 5 of BiOBr(001), with [1-210] along [100], in 77.1 Å² and 198 atoms; the film is strained by +3.7% and −0.2% in the plane and −1.4% along its normal", "values": {"valence_offset_eV": 0.53, "conduction_offset_eV": 4.51, "work_of_separation_J_per_m2": 0.22, "shortest_distance_across_A": 2.95, "interface_dipole_eV": 0.16, "alignment": "staggered (type II), with the lower conduction edge in BiOBr and the higher valence edge in YOF"}, "standard_errors": {}, "definitions": {"valence_offset_eV": "The film's valence edge less the substrate's.", "conduction_offset_eV": "The film's conduction edge less the substrate's.", "work_of_separation_J_per_m2": "The energy to part the interface into two relaxed slabs, with the film still strained.", "shortest_distance_across_A": "The shortest distance between an atom of the substrate and one of the film.", "interface_dipole_eV": "How far joining raises the film's levels against the substrate's, from where a common vacuum level puts them."}, "search": ["the learned potential PET-MAD, with D3's dispersion, relaxed 32 placings, and has a work of separation of 0.27 J/m² for this one", "BiOBr ends, before relaxing and in one cell of its face, in Br, Bi at 1.5 Å, O₂ at 2.8 Å", "YOF ends, before relaxing and in one cell of its face, in F, Y at 1.0 Å, O at 1.6 Å"], "other_endings": [], "bonding": "shortest distance across 2.95 Å (F–Br, the film's atom first); contacts within 1.17 times their covalent radii and 0.7 Å of both atoms' shortest: none", "structure": {"cell_A": [[3.926, 0.0, 0.0], [0.0, 19.628, 0.0], [0.0, 0.0, 56.0]], "symbols": "Br Bi O O Bi Br Br Bi O O Bi Br Br Bi O O Bi Br Br Bi O O Bi Br Br Bi O O Bi Br Br Bi O O Bi Br Br Bi O O Bi Br Br Bi O O Bi Br Br Bi O O Bi Br Br Bi O O Bi Br Br Bi O O Bi Br Br Bi O O Bi Br Br Bi O O Bi Br Br Bi O O Bi Br Br Bi O O Bi Br F Y O O Y F F Y O O Y F F Y O O Y F F Y O O Y F F Y O O Y F F Y O O Y F F Y O O Y F F Y O O Y F F Y O O Y F F Y O O Y F F Y O O Y F F Y O O Y F F Y O O Y F F Y O O Y F F Y O O Y F F Y O O Y F F Y O O Y F F Y O O Y F", "substrate_atoms": 90, "positions_from_the_learned_potential_A": [[1.96, 0.0, 7.11], [3.92, 1.96, 8.71], [3.92, 0.0, 9.95], [1.96, 1.96, 9.95], [1.96, 0.0, 11.19], [0.0, 1.96, 12.73], [1.96, 0.0, 15.29], [0.0, 1.96, 16.84], [0.0, 0.0, 18.08], [1.96, 1.96, 18.08], [1.96, 0.0, 19.33], [0.0, 1.96, 20.88], [1.96, 0.0, 23.43], [3.92, 1.96, 24.95], [0.0, 19.63, 26.22], [1.97, 1.95, 26.21], [1.95, 19.63, 27.44], [0.07, 1.96, 29.02], [1.96, 3.93, 7.11], [3.92, 5.89, 8.71], [3.92, 3.93, 9.95], [1.96, 5.89, 9.95], [1.96, 3.93, 11.19], [0.0, 5.89, 12.73], [1.96, 3.93, 15.29], [0.0, 5.89, 16.84], [0.0, 3.93, 18.08], [1.96, 5.89, 18.08], [1.96, 3.93, 19.33], [0.0, 5.89, 20.88], [1.96, 3.93, 23.43], [3.92, 5.9, 24.96], [3.92, 3.92, 26.2], [1.96, 5.89, 26.21], [1.97, 3.92, 27.43], [3.85, 5.92, 28.97], [1.96, 7.86, 7.11], [3.92, 9.81, 8.71], [3.92, 7.85, 9.95], [1.96, 9.82, 9.95], [1.96, 7.85, 11.19], [0.0, 9.81, 12.73], [1.96, 7.85, 15.29], [0.0, 9.81, 16.84], [0.0, 7.85, 18.08], [1.96, 9.81, 18.08], [1.96, 7.85, 19.33], [0.0, 9.81, 20.88], [1.96, 7.85, 23.43], [3.92, 9.83, 24.97], [3.92, 7.86, 26.21], [1.97, 9.82, 26.22], [1.97, 7.86, 27.45], [0.07, 9.83, 29.06], [1.96, 11.78, 7.11], [3.92, 13.74, 8.71], [3.92, 11.78, 9.95], [1.96, 13.74, 9.95], [1.96, 11.78, 11.19], [0.0, 13.74, 12.73], [1.96, 11.78, 15.29], [0.0, 13.74, 16.84], [0.0, 11.78, 18.08], [1.96, 13.74, 18.08], [1.96, 11.78, 19.33], [0.0, 13.74, 20.88], [1.96, 11.78, 23.43], [3.92, 13.73, 24.97], [0.01, 11.78, 26.23], [1.96, 13.73, 26.22], [1.95, 11.78, 27.46], [3.92, 13.74, 29.04], [1.96, 15.71, 7.11], [3.92, 17.66, 8.71], [3.92, 15.71, 9.95], [1.96, 17.67, 9.95], [1.96, 15.71, 11.19], [0.0, 17.67, 12.73], [1.96, 15.7, 15.29], [0.0, 17.67, 16.84], [0.0, 15.7, 18.08], [1.96, 17.67, 18.08], [1.96, 15.7, 19.33], [0.0, 17.67, 20.88], [1.96, 15.7, 23.43], [3.92, 17.65, 24.97], [3.92, 15.69, 26.21], [1.96, 17.66, 26.22], [1.98, 15.7, 27.46], [3.88, 17.61, 29.0], [0.67, 9.96, 48.89], [2.63, 8.83, 47.86], [2.63, 11.04, 47.31], [2.63, 8.81, 45.63], [0.66, 7.74, 45.08], [0.66, 9.91, 44.05], [0.66, 7.71, 42.69], [0.66, 9.89, 41.67], [2.63, 8.82, 41.13], [0.66, 9.89, 39.42], [2.63, 8.82, 38.88], [2.63, 11.0, 37.86], [2.63, 8.78, 36.47], [0.66, 7.68, 35.44], [0.67, 9.87, 34.88], [0.65, 7.64, 33.23], [0.67, 9.83, 32.63], [2.59, 8.67, 31.64], [2.63, 6.69, 48.89], [0.66, 5.56, 47.86], [0.66, 7.77, 47.31], [0.66, 5.54, 45.63], [2.62, 4.47, 45.08], [2.63, 6.64, 44.05], [2.63, 4.44, 42.69], [2.63, 6.62, 41.67], [0.66, 5.55, 41.13], [2.63, 6.62, 39.42], [0.66, 5.54, 38.88], [0.66, 7.73, 37.86], [0.66, 5.51, 36.48], [2.63, 4.39, 35.46], [2.62, 6.6, 34.91], [2.64, 4.36, 33.25], [2.62, 6.56, 32.69], [0.71, 5.43, 31.76], [0.67, 3.42, 48.89], [2.63, 2.29, 47.86], [2.63, 4.5, 47.31], [2.63, 2.27, 45.63], [0.66, 1.2, 45.08], [0.66, 3.36, 44.05], [0.66, 1.17, 42.69], [0.66, 3.35, 41.67], [2.63, 2.28, 41.13], [0.66, 3.35, 39.42], [2.63, 2.27, 38.88], [2.63, 4.46, 37.86], [2.63, 2.22, 36.49], [0.66, 1.12, 35.47], [0.67, 3.32, 34.94], [0.65, 1.1, 33.27], [0.67, 3.29, 32.7], [2.59, 2.18, 31.72], [2.63, 0.15, 48.89], [0.66, 18.65, 47.86], [0.66, 1.22, 47.31], [0.66, 18.63, 45.63], [2.62, 17.56, 45.08], [2.63, 0.09, 44.05], [2.63, 17.53, 42.69], [2.63, 0.08, 41.67], [0.66, 18.64, 41.13], [2.63, 0.07, 39.42], [0.66, 18.63, 38.88], [0.66, 1.18, 37.86], [0.66, 18.57, 36.48], [2.63, 17.47, 35.45], [2.62, 0.04, 34.93], [2.64, 17.45, 33.22], [2.63, 0.04, 32.7], [0.71, 18.6, 31.71], [0.67, 16.5, 48.89], [2.63, 15.37, 47.86], [2.63, 17.58, 47.31], [2.63, 15.36, 45.63], [0.66, 14.29, 45.08], [0.66, 16.45, 44.05], [0.66, 14.26, 42.69], [0.66, 16.44, 41.67], [2.63, 15.36, 41.13], [0.66, 16.43, 39.42], [2.63, 15.36, 38.88], [2.63, 17.54, 37.86], [2.63, 15.3, 36.47], [0.66, 14.2, 35.42], [0.67, 16.4, 34.89], [0.65, 14.19, 33.19], [0.67, 16.4, 32.65], [2.59, 15.3, 31.62], [2.63, 13.23, 48.89], [0.66, 12.1, 47.86], [0.66, 14.31, 47.31], [0.66, 12.08, 45.63], [2.62, 11.02, 45.08], [2.63, 13.18, 44.05], [2.63, 10.98, 42.69], [2.63, 13.17, 41.67], [0.66, 12.09, 41.13], [2.63, 13.16, 39.42], [0.66, 12.09, 38.88], [0.66, 14.27, 37.86], [0.66, 12.05, 36.46], [2.63, 10.94, 35.42], [2.62, 13.14, 34.87], [2.64, 10.91, 33.19], [2.62, 13.12, 32.63], [0.7, 12.0, 31.64]], "relaxed_positions_A": [[1.96, 0.0, 7.11], [3.92, 1.96, 8.71], [3.92, 0.0, 9.95], [1.96, 1.96, 9.95], [1.96, 0.0, 11.19], [0.0, 1.96, 12.73], [1.96, 0.0, 15.29], [0.0, 1.96, 16.84], [0.0, 0.0, 18.08], [1.96, 1.96, 18.08], [1.96, 0.0, 19.33], [0.0, 1.96, 20.88], [1.96, 0.0, 23.43], [3.92, 1.96, 24.96], [0.0, 19.63, 26.21], [1.97, 1.96, 26.2], [1.95, 19.63, 27.44], [0.06, 1.96, 29.02], [1.96, 3.93, 7.11], [3.92, 5.89, 8.71], [3.92, 3.93, 9.95], [1.96, 5.89, 9.95], [1.96, 3.93, 11.19], [0.0, 5.89, 12.73], [1.96, 3.93, 15.29], [0.0, 5.89, 16.84], [0.0, 3.93, 18.08], [1.96, 5.89, 18.08], [1.96, 3.93, 19.33], [0.0, 5.89, 20.88], [1.96, 3.93, 23.43], [3.92, 5.9, 24.97], [3.92, 3.92, 26.2], [1.95, 5.89, 26.2], [1.96, 3.92, 27.43], [3.85, 5.92, 28.97], [1.96, 7.86, 7.11], [3.92, 9.81, 8.71], [3.92, 7.85, 9.95], [1.96, 9.82, 9.95], [1.96, 7.85, 11.19], [0.0, 9.81, 12.73], [1.96, 7.85, 15.29], [0.0, 9.81, 16.84], [0.0, 7.85, 18.08], [1.96, 9.81, 18.08], [1.96, 7.85, 19.33], [0.0, 9.81, 20.88], [1.96, 7.85, 23.43], [3.92, 9.83, 24.98], [3.92, 7.86, 26.21], [1.97, 9.83, 26.22], [1.96, 7.86, 27.45], [0.04, 9.83, 29.05], [1.96, 11.78, 7.11], [3.92, 13.74, 8.71], [3.92, 11.78, 9.95], [1.96, 13.74, 9.95], [1.96, 11.78, 11.19], [0.0, 13.74, 12.73], [1.96, 11.78, 15.29], [0.0, 13.74, 16.84], [0.0, 11.78, 18.08], [1.96, 13.74, 18.08], [1.96, 11.78, 19.33], [0.0, 13.74, 20.88], [1.96, 11.78, 23.43], [3.92, 13.73, 24.98], [0.0, 11.78, 26.23], [1.96, 13.73, 26.22], [1.95, 11.78, 27.47], [3.92, 13.74, 29.04], [1.96, 15.71, 7.11], [3.92, 17.66, 8.71], [3.92, 15.71, 9.95], [1.96, 17.67, 9.95], [1.96, 15.71, 11.19], [0.0, 17.67, 12.73], [1.96, 15.7, 15.29], [0.0, 17.67, 16.84], [0.0, 15.7, 18.08], [1.96, 17.67, 18.08], [1.96, 15.7, 19.33], [0.0, 17.67, 20.88], [1.96, 15.7, 23.43], [3.92, 17.65, 24.97], [3.92, 15.69, 26.21], [1.96, 17.66, 26.21], [1.98, 15.7, 27.46], [3.88, 17.61, 29.0], [0.67, 9.96, 48.89], [2.63, 8.83, 47.86], [2.63, 11.03, 47.31], [2.63, 8.81, 45.63], [0.67, 7.74, 45.09], [0.67, 9.9, 44.05], [0.67, 7.71, 42.69], [0.67, 9.89, 41.67], [2.63, 8.82, 41.14], [0.67, 9.88, 39.42], [2.63, 8.81, 38.88], [2.63, 11.0, 37.86], [2.64, 8.78, 36.49], [0.67, 7.68, 35.47], [0.68, 9.87, 34.91], [0.66, 7.64, 33.26], [0.68, 9.83, 32.68], [2.59, 8.67, 31.67], [2.64, 6.69, 48.89], [0.67, 5.56, 47.86], [0.67, 7.76, 47.31], [0.67, 5.54, 45.63], [2.63, 4.47, 45.09], [2.63, 6.63, 44.05], [2.63, 4.44, 42.69], [2.63, 6.62, 41.67], [0.67, 5.55, 41.14], [2.63, 6.61, 39.42], [0.67, 5.54, 38.88], [0.67, 7.72, 37.86], [0.67, 5.51, 36.51], [2.64, 4.4, 35.49], [2.63, 6.6, 34.95], [2.65, 4.36, 33.28], [2.63, 6.56, 32.73], [0.72, 5.42, 31.77], [0.67, 3.41, 48.89], [2.63, 2.29, 47.86], [2.63, 4.49, 47.31], [2.63, 2.27, 45.63], [0.67, 1.2, 45.09], [0.67, 3.36, 44.05], [0.67, 1.17, 42.69], [0.67, 3.35, 41.67], [2.63, 2.28, 41.14], [0.67, 3.34, 39.42], [2.63, 2.27, 38.88], [2.63, 4.45, 37.86], [2.64, 2.22, 36.51], [0.66, 1.12, 35.5], [0.68, 3.32, 34.97], [0.66, 1.11, 33.29], [0.68, 3.3, 32.75], [2.58, 2.18, 31.74], [2.64, 0.14, 48.89], [0.67, 18.64, 47.86], [0.67, 1.22, 47.31], [0.67, 18.62, 45.63], [2.63, 17.56, 45.09], [2.63, 0.09, 44.05], [2.63, 17.52, 42.69], [2.63, 0.08, 41.67], [0.67, 18.63, 41.14], [2.63, 0.07, 39.42], [0.67, 18.63, 38.88], [0.67, 1.18, 37.86], [0.67, 18.57, 36.5], [2.64, 17.47, 35.47], [2.62, 0.04, 34.96], [2.65, 17.45, 33.25], [2.63, 0.04, 32.74], [0.71, 18.59, 31.74], [0.67, 16.5, 48.89], [2.63, 15.37, 47.86], [2.63, 17.58, 47.31], [2.63, 15.35, 45.63], [0.67, 14.28, 45.09], [0.67, 16.45, 44.05], [0.67, 14.25, 42.69], [0.67, 16.43, 41.67], [2.63, 15.36, 41.14], [0.67, 16.43, 39.42], [2.63, 15.36, 38.88], [2.63, 17.54, 37.86], [2.64, 15.3, 36.49], [0.67, 14.2, 35.45], [0.68, 16.4, 34.92], [0.66, 14.19, 33.22], [0.68, 16.4, 32.7], [2.59, 15.29, 31.65], [2.64, 13.23, 48.89], [0.67, 12.1, 47.86], [0.67, 14.31, 47.31], [0.67, 12.08, 45.63], [2.63, 11.01, 45.09], [2.63, 13.18, 44.05], [2.63, 10.98, 42.69], [2.63, 13.16, 41.67], [0.67, 12.09, 41.14], [2.63, 13.16, 39.42], [0.67, 12.08, 38.88], [0.67, 14.27, 37.86], [0.67, 12.05, 36.49], [2.64, 10.94, 35.45], [2.63, 13.14, 34.9], [2.64, 10.9, 33.22], [2.63, 13.12, 32.67], [0.71, 11.99, 31.66]], "largest_force_eV_per_A": 0.074}, "notes_on_the_results": {"warnings": ["The comparison with measurements had no search of the whole zone, and took every spin–orbit shift from r²SCAN, so it doesn't test how the edges of BiOBr are found here."]}, "run_times": ["structure search with the learned potential PET-MAD and D3 (198 atoms): 335 s on 16 vCPUs (Intel Xeon).", "r²SCAN+rVV10 potentials and edges of a bulk crystal in our DFT code, 2 runs (6 atoms): 6 to 11 s each on 16 vCPUs (AMD EPYC).", "HSE06 band edges of a bulk crystal in our DFT code, 2 runs (6 atoms): 8 to 9 s each on 16 vCPUs (AMD EPYC).", "r²SCAN+rVV10 relaxation of a slab in our DFT code, 3 runs (90 to 198 atoms): 56 to 550 s each on 16 vCPUs (AMD EPYC, Intel Xeon).", "r²SCAN+rVV10 single point of a slab in our DFT code (198 atoms): 219 s on 60 vCPUs (Intel Xeon).", "r²SCAN+rVV10 single point of a slab in our DFT code, 2 runs (90 to 108 atoms): 24 to 61 s each on 16 vCPUs (AMD EPYC).", "HSE06 band edges of BiOBr, at listed points and over the zone, in our DFT code (6 atoms): 13 s on 16 vCPUs (AMD EPYC).", "HSE06 band edges of BiOBr over the zone, without and with spin–orbit coupling, each started from r²SCAN, in our DFT code (6 atoms): 175 s on 16 vCPUs (Intel Xeon).", "HSE06 band edges of YOF, at listed points and over the zone, in our DFT code (6 atoms): 13 s on 16 vCPUs (AMD EPYC)."]}